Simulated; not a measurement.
{"subject": "Diffusion of Cl along the Σ3 (111)[1-10] symmetric tilt boundary of W (bcc)", "series": ["Solutes and the host's own atoms diffusing along the Σ3 (111)[1-10] symmetric tilt boundary of W (bcc), in which the moving element changes", "Diffusion of Cl along grain boundaries of W (bcc), in which the boundary changes", "Diffusion of Cl along the Σ3 (111)[1-10] symmetric tilt boundary of metals, in which the host changes"], "method": "Plane-wave PAW r²SCAN, at a cutoff of 360 eV, with no spin–orbit coupling, zero-point energy, tunnelling or entropy. The periodic cell has 120 sites and one defect, 9.0 Å from its images. Its size is fixed, as are the atoms at its second boundary, 14.1 Å away. The perfect crystal's cell has 128 sites, and meshes that are about as dense. A learned potential proposed the defect's forms and the hops between them, some of several atoms at once, within about 4.5 Å of the boundary. An optimiser of ours then relaxed on r²SCAN's forces the forms that might be lowest, and the forms and saddles of the lowest routes, aiming at 0.03 eV/Å, on 6 k-points and with a Gaussian smearing of 0.25 eV. Those runs had no spin. It passed by those of the host's hops that the potential, corrected by the case's DFT results, put about 0.3 eV or more under their route's top. Each relaxed hop was traced from end to end, in steps that move no atom by more than about 1 Å, so a short one may have no points but its ends and its top. No frequencies were calculated. Each energy is a single point on 30 k-points, with a search for lower electronic states, extrapolated from a smearing of 0.15 eV. There the program solves a few k-points and interpolates to the rest, and the search's trials take a coarser mesh. The other methods are such single points on r²SCAN's deciding structures, on 30 k-points, scaled to their own volume of W: PBEsol (390 eV, lengths × 0.9952) and RPBE (390 eV, lengths × 1.0091). Lengths, charges and moments are r²SCAN's. A route is a chain of hops that carries Cl on without end, at least partly along the named direction, and its migration barrier is its highest point over that defect's lowest form. A guest and its vacancy or extra atom travel together, within about half the cell's width, so routes on which they part are left out. Each activation energy counts from the lowest state in its own cell, so where the boundary binds the mover it can have a higher one than the crystal and still carry more. An activation energy adds the cost of forming that defect from the lowest state of Cl in the same cell, with the host's atoms taken from or given to the perfect crystal.", "known_errors": "In random cases without a gap, a second search, twice as hard and on another potential, changed the easiest direction's value by 0.03 eV on average (2% of the mean value), and by over 0.1 eV in 4 of 32, and the other direction's by 0.02 eV on average (1% of the mean value), and by over 0.1 eV in 3 of 32. In tests, mostly of metals' grain boundaries, a new search in a cell of about twice the area changed the easiest direction's value by 0.15 eV on average (8% of the mean value), and by over 0.1 eV in 7 of 12, and the other direction's by 0.13 eV on average (6% of the mean value), and by over 0.1 eV in 3 of 11. One ordered boundary or interface at 0 K isn't a real one, which is more disordered and has many routes.", "lab_check": "This sort missed its lab check, of activation energies in metals. Differences between guests in one metal were off by 0.41 eV, or 148% of their measured size. Differences between metals' self-diffusion were off by 0.50 eV, or 54% of their measured size. Most guests' measurements are of the triple product, which includes segregation, and were compared with the route's top over the guest in the perfect crystal. The median of three of our higher-energy boundaries stood for a polycrystal. Each was taken in its easiest direction, though a real polycrystal needs the harder ones too.", "clean_boundary": {"method": "r²SCAN", "crystal": "bcc", "sigma": 3, "disorientation_deg": 60.0, "energy_J_m2": 2.584, "excess_volume_A": 0.36, "work_of_separation_J_m2": 5.09, "roomiest_hole_radius_A": 2.16, "roomiest_hole_radius_in_the_bulk_A": 1.77, "repeat_in_coincidence_cells": 1, "found_by": "A search of 3,312 trials on interatomic potentials, ranked by the learned PET-MAD, varied the grains' slide, the boundary's number of atoms and its repeat, at the crystal's composition. r²SCAN relaxed the lowest candidates, and this is the lowest of those that ended soundly, or the simplest that ties with it. Another form lies within 3% of its energy."}, "in_the_perfect_crystal": [{"defect": "Cl on a site", "searched": {"PET-MAD": {"starts": 5, "forms": 1}, "r²SCAN": {"forms": 1}}, "forms": [{"form": "A", "Cl": {"neighbours_A": {"W": [2.47, 2.47, 2.47, 2.47, 2.69]}, "next_atom_beyond_those_A": 3.11, "Voronoi_volume_A3": 15.8, "from_the_nearest_W_site_A": 0.56, "Bader_charge_e": -0.8}, "over_the_lowest_form_eV": {"r²SCAN": 0.0}}], "lowest_form_over_the_lowest_state_of_Cl_here_eV": {"r²SCAN": 0.0, "PBEsol": 0.0, "RPBE": 0.0}}, {"defect": "Cl in place of W, with one W vacancy", "searched": {"PET-MAD": {"starts": 27, "forms": 11, "paths": 104}, "r²SCAN": {"forms": 2, "paths": 1}}, "forms": [{"form": "A", "Cl": {"neighbours_A": {"W": [2.64, 2.64, 2.64, 2.64, 2.64, 2.65]}, "next_atom_beyond_those_A": 3.46, "Voronoi_volume_A3": 19.5, "from_the_nearest_W_site_A": 1.37, "Bader_charge_e": -0.74}, "emptiest_W_site_before_it_was_emptied": {"neighbours_A": {"W": [2.74, 2.74, 2.74, 2.74, 2.74, 2.74, 2.74, 2.74, 3.17, 3.17, 3.17, 3.17, 3.17, 3.17]}, "next_atom_beyond_those_A": 4.48, "Voronoi_volume_A3": 15.9}, "nearest_atom_to_that_site_now_A": 1.37, "Cl_to_that_A": 1.37, "over_the_lowest_form_eV": {"r²SCAN": 0.0}}, {"form": "B", "Cl": {"neighbours_A": {"W": [2.43, 2.43, 2.48, 2.49, 2.62]}, "next_atom_beyond_those_A": 3.14, "Voronoi_volume_A3": 15.8, "from_the_nearest_W_site_A": 0.64, "Bader_charge_e": -0.81}, "emptiest_W_site_before_it_was_emptied": {"neighbours_A": {"W": [2.74, 2.74, 2.74, 2.74, 2.74, 2.74, 2.74, 2.74, 3.17, 3.17, 3.17, 3.17, 3.17, 3.17]}, "next_atom_beyond_those_A": 4.48, "Voronoi_volume_A3": 15.9}, "nearest_atom_to_that_site_now_A": 2.72, "Cl_to_that_A": 4.02, "over_the_lowest_form_eV": {"r²SCAN": 1.67}}], "lowest_form_over_the_lowest_state_of_Cl_here_eV": {"r²SCAN": 1.75, "PBEsol": 1.97, "RPBE": 1.64}, "main_hops": [{"hop": 1, "between_forms": ["A", "B"], "atoms_that_move_A": [["W", 2.74], ["Cl", 1.1]], "Cl_at_the_top": {"neighbours_A": {"W": [2.45, 2.48, 2.49, 2.52]}, "next_atom_beyond_those_A": 2.85, "Voronoi_volume_A3": 16.8, "Bader_charge_e": -0.78}, "top_over_its_two_ends_eV": {"r²SCAN": [2.94, 1.27]}, "top_over_the_lowest_form_eV": {"r²SCAN": 2.94}}], "lowest_route_in_any_direction": {"hops_in_a_repeat": 4, "repeat_A": 3.17, "highest_hop": 1, "migration_barrier_eV": {"r²SCAN": 2.94, "PBEsol": 2.6, "RPBE": 2.6}}}, {"defect": "Cl as an interstitial, or on a site beside an interstitial W atom", "searched": {"PET-MAD": {"starts": 34, "forms": 1, "paths": 37}, "r²SCAN": {"forms": 1, "paths": 1}}, "forms": [{"form": "A", "Cl": {"neighbours_A": {"W": [2.15, 2.15, 2.15, 2.16]}, "next_atom_beyond_those_A": 2.84, "Voronoi_volume_A3": 12.2, "from_the_nearest_W_site_A": 1.74, "Bader_charge_e": -1.09}, "over_the_lowest_form_eV": {"r²SCAN": 0.0}}], "lowest_form_over_the_lowest_state_of_Cl_here_eV": {"r²SCAN": 3.86, "PBEsol": 3.94, "RPBE": 3.78}, "main_hops": [{"hop": 1, "between_forms": ["A", "A"], "atoms_that_move_A": [["Cl", 1.12]], "Cl_at_the_top": {"neighbours_A": {"W": [2.13, 2.13, 2.15, 2.39, 2.41]}, "next_atom_beyond_those_A": 2.93, "Voronoi_volume_A3": 12.5, "Bader_charge_e": -1.08}, "top_over_its_two_ends_eV": {"r²SCAN": [0.11, 0.11]}, "top_over_the_lowest_form_eV": {"r²SCAN": 0.11}}], "lowest_route_in_any_direction": {"hops_in_a_repeat": 4, "repeat_A": 3.17, "highest_hop": 1, "migration_barrier_eV": {"r²SCAN": 0.11, "PBEsol": 0.08, "RPBE": 0.09}}}], "at_the_boundary": [{"defect": "Cl on a site", "searched": {"PET-MAD": {"starts": 21, "forms": 7}, "r²SCAN": {"forms": 3}}, "forms": [{"form": "A", "Cl": {"height_A": 1.38, "neighbours_A": {"W": [2.39, 2.39, 2.44, 2.47]}, "next_atom_beyond_those_A": 3.16, "Voronoi_volume_A3": 17.8, "from_the_nearest_W_site_A": 0.9, "Bader_charge_e": -0.76}, "over_the_lowest_form_eV": {"r²SCAN": 0.0}}, {"form": "B", "Cl": {"height_A": 1.2, "neighbours_A": {"W": [2.35, 2.37, 2.42, 2.43, 2.63, 2.71]}, "next_atom_beyond_those_A": 3.31, "Voronoi_volume_A3": 15.4, "from_the_nearest_W_site_A": 0.74, "Bader_charge_e": -0.95}, "over_the_lowest_form_eV": {"r²SCAN": 0.05}}], "lowest_form_over_the_lowest_state_of_Cl_here_eV": {"r²SCAN": 0.37, "PBEsol": 0.36, "RPBE": 0.16}}, {"defect": "Cl in place of W, with one W vacancy", "not_calculated": "The learned potential put this defect's forms, and any routes that it found, over 1 eV above another's."}, {"defect": "Cl as an interstitial, or on a site beside an interstitial W atom", "searched": {"PET-MAD": {"starts": 100, "forms": 15, "paths": 227}, "r²SCAN": {"forms": 2, "paths": 1}}, "forms": [{"form": "A", "Cl": {"height_A": 0.0, "neighbours_A": {"W": [2.27, 2.27, 2.41, 2.41, 2.44, 2.45]}, "next_atom_beyond_those_A": 3.25, "Voronoi_volume_A3": 13.3, "from_the_nearest_W_site_A": 2.11, "Bader_charge_e": -1.02}, "over_the_lowest_form_eV": {"r²SCAN": 0.0}}, {"form": "B", "Cl": {"height_A": 0.0, "neighbours_A": {"W": [2.32, 2.4, 2.4, 2.41, 2.41]}, "next_atom_beyond_those_A": 2.96, "Voronoi_volume_A3": 15.0, "from_the_nearest_W_site_A": 1.56, "Bader_charge_e": -0.92}, "host_atoms_well_off_their_sites": 1, "over_the_lowest_form_eV": {"r²SCAN": 0.04}}], "lowest_form_over_the_lowest_state_of_Cl_here_eV": {"r²SCAN": 0.0, "PBEsol": 0.0, "RPBE": 0.0}, "main_hops": [{"hop": 1, "between_forms": ["B", "B"], "atoms_that_move_A": [["Cl", 2.29]], "Cl_at_the_top": {"height_A": 0.0, "neighbours_A": {"W": [2.21, 2.26, 2.26]}, "next_atom_beyond_those_A": 3.1, "Voronoi_volume_A3": 16.8, "Bader_charge_e": -0.84}, "top_over_its_two_ends_eV": {"r²SCAN": [1.63, 1.63]}, "top_over_the_lowest_form_eV": {"r²SCAN": 1.67}}], "lowest_route_along_[1-10]": {"hops_in_a_repeat": 5, "repeat_A": {"[1-10]": 4.48, "[11-2]": 0.0}, "highest_hop": 1, "migration_barrier_eV": {"r²SCAN": 1.67, "PBEsol": 1.8, "RPBE": 1.47}}, "lowest_route_along_[11-2]": {"hops_in_a_repeat": 5, "repeat_A": {"[1-10]": 2.24, "[11-2]": 3.88}, "highest_hop": 1, "migration_barrier_eV": {"r²SCAN": 1.67, "PBEsol": 1.8, "RPBE": 1.47}}}], "result": {"in the perfect crystal": {"carried_in_r²SCAN_by": "Cl as an interstitial, or on a site beside an interstitial W atom", "activation_energy_eV": {"r²SCAN": 3.98, "PBEsol": 4.02, "RPBE": 3.87}}, "along [1-10]": {"carried_in_r²SCAN_by": "Cl as an interstitial, or on a site beside an interstitial W atom", "activation_energy_eV": {"r²SCAN": 1.67, "PBEsol": 1.8, "RPBE": 1.47}}, "along [11-2]": {"carried_in_r²SCAN_by": "Cl as an interstitial, or on a site beside an interstitial W atom", "activation_energy_eV": {"r²SCAN": 1.67, "PBEsol": 1.8, "RPBE": 1.47}}, "segregation_energy_eV_negative_if_bound": {"r²SCAN": -2.49, "PBEsol": -2.16, "RPBE": -2.0}, "easiest_top_over_the_lowest_state_in_the_perfect_crystal_eV": {"r²SCAN": -0.82, "PBEsol": -0.36, "RPBE": -0.52}, "easiest_direction_less_the_perfect_crystal_eV": {"r²SCAN": -2.31, "PBEsol": -2.22, "RPBE": -2.4}, "agreement": "The methods agree on the sign. In r²SCAN, PBEsol and RPBE the activation energy is lower along the boundary. They span 0.18 eV, or 7% of the largest.", "with_the_segregation_energy_counted": {"about": "That difference plus the segregation energy is the change in the activation energy of the flux of Cl, while it's dilute and in equilibrium with the perfect crystal. A strongly bound one soon fills its sites, and then gains less.", "easiest_direction_less_the_perfect_crystal_eV": {"r²SCAN": -4.8, "PBEsol": -4.39, "RPBE": -4.4}, "agreement": "The methods agree on the sign. In r²SCAN, PBEsol and RPBE that flux has a lower activation energy along the boundary. They span 0.41 eV, or 9% of the largest."}, "log10_rates": {"about": "The common logarithm of (kT/h) exp(−E/kT), per second, with that activation energy as E. The prefactor is assumed, and entropies and correlation are left out, so it may be off by a few powers of ten.", "at_100_C": {"easiest direction": {"r²SCAN": -9.7, "PBEsol": -11.4, "RPBE": -7.0, "spread": 4.4}, "perfect crystal": {"r²SCAN": -40.9, "PBEsol": -41.4, "RPBE": -39.4, "spread": 2.0}}, "at_400_C": {"easiest direction": {"r²SCAN": 0.6, "PBEsol": -0.3, "RPBE": 2.1, "spread": 2.4}, "perfect crystal": {"r²SCAN": -16.7, "PBEsol": -17.0, "RPBE": -15.8, "spread": 1.2}}}}, "structures": {"of": "Cl as an interstitial, or on a site beside an interstitial W atom, at the boundary, relaxed in r²SCAN", "cell_A": [[8.9633, 0.0, 0.0], [4.4816, 7.7624, 0.0], [0.0, 0.0, 28.1601]], "boundary_at_z_A": 14.08, "symbols": "W W W W W W W W W W W W W W W W W W W W W W W W W W W W W W W W W W W W W W W W W W W W W W W W W W W W W W W W W W W W W W W W W W W W W W W W W W W W W W W W W W W W W W W W W W W W W W W W W W W W W W W W W W W W W W W W W W W W W W W W Cl", "lowest_form_A": [[0.0, 0.0, 0.0], [4.48, 2.59, 1.24], [2.24, 1.29, 2.0], [2.24, 1.29, 26.16], [4.48, 2.59, 26.92], [2.24, 3.88, 0.0], [6.72, 6.47, 1.24], [4.48, 5.18, 2.0], [4.48, 5.18, 26.16], [6.72, 6.47, 26.92], [4.48, 0.0, 0.0], [8.96, 2.59, 1.24], [6.72, 1.29, 2.0], [6.72, 1.29, 26.16], [8.96, 2.59, 26.92], [6.72, 3.88, 0.0], [11.2, 6.47, 1.24], [8.96, 5.18, 2.0], [8.96, 5.18, 26.16], [11.2, 6.47, 26.92], [0.0, -0.0, 2.89], [4.48, 2.59, 3.85], [2.24, 1.29, 4.73], [0.0, -0.0, 5.64], [4.48, 2.58, 6.56], [2.24, 1.29, 7.47], [0.0, -0.0, 8.39], [4.48, 2.58, 9.26], [2.24, 1.29, 10.18], [0.0, 0.01, 11.13], [4.48, 2.52, 11.94], [2.22, 1.26, 12.82], [0.0, 0.04, 14.08], [2.21, 1.26, 15.34], [4.48, 2.52, 16.22], [0.0, 0.01, 17.03], [2.24, 1.29, 17.98], [4.48, 2.58, 18.9], [-0.0, -0.0, 19.77], [2.24, 1.29, 20.69], [4.48, 2.58, 21.6], [-0.0, -0.0, 22.52], [2.24, 1.29, 23.43], [4.48, 2.59, 24.31], [0.0, -0.0, 25.27], [2.24, 3.88, 2.89], [6.72, 6.47, 3.85], [4.48, 5.17, 4.73], [2.24, 3.88, 5.64], [6.72, 6.47, 6.56], [4.48, 5.18, 7.46], [2.24, 3.88, 8.39], [6.72, 6.47, 9.3], [4.48, 5.16, 10.18], [2.23, 3.89, 11.13], [6.73, 6.47, 12.05], [4.48, 5.3, 12.78], [2.12, 3.89, 14.08], [4.48, 5.3, 15.38], [6.72, 6.47, 16.11], [2.23, 3.89, 17.03], [4.48, 5.16, 17.98], [6.72, 6.47, 18.86], [2.24, 3.88, 19.77], [4.48, 5.18, 20.7], [6.72, 6.47, 21.6], [2.24, 3.88, 22.52], [4.48, 5.17, 23.43], [6.72, 6.47, 24.31], [2.24, 3.88, 25.27], [4.48, -0.0, 2.89], [8.96, 2.59, 3.85], [6.72, 1.29, 4.73], [4.48, -0.0, 5.64], [8.96, 2.58, 6.56], [6.72, 1.29, 7.47], [4.48, -0.01, 8.38], [8.96, 2.59, 9.3], [6.72, 1.29, 10.18], [4.48, -0.02, 11.12], [8.96, 2.59, 12.05], [6.75, 1.26, 12.82], [4.48, 0.02, 14.08], [6.75, 1.26, 15.34], [8.96, 2.59, 16.11], [4.48, -0.02, 17.04], [6.72, 1.29, 17.98], [8.96, 2.59, 18.86], [4.48, -0.01, 19.78], [6.72, 1.29, 20.69], [8.96, 2.58, 21.6], [4.48, -0.0, 22.52], [6.72, 1.29, 23.43], [8.96, 2.59, 24.31], [4.48, -0.0, 25.27], [6.72, 3.88, 2.89], [11.2, 6.47, 3.85], [8.96, 5.17, 4.73], [6.72, 3.88, 5.64], [11.21, 6.47, 6.56], [8.96, 5.17, 7.47], [6.73, 3.88, 8.39], [11.21, 6.47, 9.3], [8.96, 5.17, 10.19], [6.73, 3.89, 11.13], [11.2, 6.47, 12.05], [8.96, 5.17, 12.83], [6.85, 3.89, 14.08], [8.96, 5.17, 15.33], [11.2, 6.47, 16.11], [6.73, 3.89, 17.03], [8.96, 5.17, 17.97], [11.2, 6.47, 18.86], [6.72, 3.88, 19.77], [8.96, 5.17, 20.69], [11.2, 6.47, 21.6], [6.72, 3.88, 22.52], [8.96, 5.17, 23.43], [11.2, 6.47, 24.31], [6.72, 3.88, 25.27], [4.49, 3.27, 14.08]], "top_of_the_easiest_route_A": [[0.0, 0.0, 0.0], [4.48, 2.59, 1.24], [2.24, 1.29, 2.0], [2.24, 1.29, 26.16], [4.48, 2.59, 26.92], [2.24, 3.88, 0.0], [6.72, 6.47, 1.24], [4.48, 5.18, 2.0], [4.48, 5.18, 26.16], [6.72, 6.47, 26.92], [4.48, 0.0, 0.0], [8.96, 2.59, 1.24], [6.72, 1.29, 2.0], [6.72, 1.29, 26.16], [8.96, 2.59, 26.92], [6.72, 3.88, 0.0], [11.2, 6.47, 1.24], [8.96, 5.18, 2.0], [8.96, 5.18, 26.16], [11.2, 6.47, 26.92], [0.0, 0.0, 2.88], [4.48, 2.59, 3.84], [2.24, 1.29, 4.72], [0.0, -0.0, 5.62], [4.48, 2.59, 6.55], [2.24, 1.29, 7.45], [0.0, -0.0, 8.36], [4.48, 2.58, 9.29], [2.24, 1.28, 10.15], [0.02, -0.01, 11.1], [4.51, 2.56, 12.0], [2.24, 1.11, 12.74], [-0.07, -0.06, 14.08], [2.24, 1.11, 15.42], [4.51, 2.56, 16.16], [0.02, -0.01, 17.06], [2.24, 1.28, 18.01], [4.48, 2.58, 18.87], [0.0, -0.0, 19.8], [2.24, 1.29, 20.71], [4.48, 2.59, 21.61], [-0.0, -0.0, 22.54], [2.24, 1.29, 23.44], [4.48, 2.59, 24.32], [0.0, 0.0, 25.28], [2.24, 3.88, 2.88], [6.72, 6.47, 3.84], [4.48, 5.17, 4.72], [2.24, 3.88, 5.62], [6.72, 6.47, 6.55], [4.48, 5.17, 7.45], [2.24, 3.88, 8.38], [6.72, 6.46, 9.27], [4.48, 5.17, 10.15], [2.24, 3.89, 11.12], [6.72, 6.4, 12.02], [4.56, 5.17, 12.79], [2.24, 5.14, 14.08], [4.56, 5.17, 15.37], [6.72, 6.4, 16.14], [2.24, 3.89, 17.04], [4.48, 5.17, 18.01], [6.72, 6.46, 18.89], [2.24, 3.88, 19.78], [4.48, 5.17, 20.71], [6.72, 6.47, 21.61], [2.24, 3.88, 22.54], [4.48, 5.17, 23.44], [6.72, 6.47, 24.32], [2.24, 3.88, 25.28], [4.48, 0.0, 2.88], [8.96, 2.59, 3.84], [6.72, 1.29, 4.72], [4.48, -0.0, 5.62], [8.97, 2.59, 6.55], [6.72, 1.3, 7.45], [4.48, -0.0, 8.36], [8.97, 2.58, 9.29], [6.72, 1.3, 10.16], [4.46, -0.01, 11.1], [8.94, 2.56, 12.0], [6.72, 1.28, 12.82], [4.55, -0.06, 14.08], [6.72, 1.28, 15.34], [8.93, 2.56, 16.16], [4.46, -0.01, 17.06], [6.72, 1.3, 18.0], [8.97, 2.58, 18.87], [4.48, -0.0, 19.8], [6.72, 1.3, 20.71], [8.96, 2.59, 21.61], [4.48, -0.0, 22.54], [6.72, 1.29, 23.44], [8.96, 2.59, 24.32], [4.48, 0.0, 25.28], [6.72, 3.88, 2.88], [11.2, 6.47, 3.84], [8.96, 5.17, 4.72], [6.72, 3.88, 5.62], [11.2, 6.46, 6.54], [8.96, 5.17, 7.45], [6.72, 3.88, 8.36], [11.2, 6.48, 9.24], [8.96, 5.17, 10.15], [6.72, 3.85, 11.1], [11.2, 6.52, 11.88], [8.88, 5.17, 12.79], [6.72, 3.8, 14.08], [8.88, 5.17, 15.37], [11.2, 6.52, 16.28], [6.72, 3.84, 17.06], [8.96, 5.17, 18.01], [11.2, 6.48, 18.92], [6.72, 3.88, 19.8], [8.96, 5.17, 20.71], [11.2, 6.46, 21.62], [6.72, 3.88, 22.54], [8.96, 5.17, 23.44], [11.2, 6.47, 24.32], [6.72, 3.88, 25.28], [11.2, 2.93, 14.08]]}, "run_times": ["search for forms and paths on the learned potential PET-MAD, 13 runs (120 to 129 atoms): 1 to 933 s each on 8 vCPUs (AMD EPYC, Intel Xeon).", "search for forms and paths on the learned potential PET-MAD, 2 runs (119 to 121 atoms): 884 to 2,191 s each on 16 vCPUs (AMD EPYC, Intel Xeon).", "r²SCAN relaxations of forms, paths and saddles in the DFT code, 9 runs (120 to 129 atoms): 148 to 1,014 s each on 8 vCPUs (AMD EPYC).", "r²SCAN single point, with a search for lower electronic states, in the DFT code, 6 runs (120 to 129 atoms): 262 to 511 s each on 16 vCPUs (AMD EPYC).", "PBEsol stresses of the perfect crystal, for its lattice, in the DFT code (1 atoms): 4 s on 16 vCPUs (AMD EPYC).", "PBEsol single point, with a search for lower electronic states, in the DFT code, 9 runs (120 to 129 atoms): 14 to 28 s each on one H200.", "RPBE stresses of the perfect crystal, for its lattice, in the DFT code (1 atoms): 5 s on 16 vCPUs (AMD EPYC).", "RPBE single point, with a search for lower electronic states, in the DFT code, 9 runs (120 to 129 atoms): 17 to 28 s each on one H200.", "r²SCAN single point, with a search for lower electronic states, in the DFT code, 6 runs (121 to 128 atoms): 29 to 43 s each on one H200.", "PBEsol single point, with a search for lower electronic states, in the DFT code, 2 runs (120 to 128 atoms): 101 to 278 s each on 16 vCPUs (AMD EPYC).", "RPBE single point, with a search for lower electronic states, in the DFT code, 2 runs (120 to 128 atoms): 89 to 353 s each on 16 vCPUs (AMD EPYC).", "PBEsol single point, with a search for lower electronic states, in the DFT code (128 atoms): 17 s on one H100.", "r²SCAN single point, with a search for lower electronic states, in the DFT code (127 atoms): 34 s on one H100.", "RPBE single point, with a search for lower electronic states, in the DFT code (129 atoms): 19 s on one H100."]}